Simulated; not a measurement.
{"material": "Pnma Sr₃GeO(010) on F-43m SiC(100)", "family": "junctions of semiconductors and insulators", "design": {"substrate": "SiC", "film": "Sr3GeO", "fit": 1}, "method": "One abrupt interface between two stoichiometric slabs in vacuum, at 0 K, with the film strained to the substrate. Indices are on the axes of each space group's standard setting. Each crystal was relaxed beforehand in r²SCAN+rVV10 in VASP. The learned potential PET-MAD ranked its faces and endings, and with D3 chose the arrangement, and but for magnetic metals and some other magnets set the film's thinning and inner displacements and each slab's far face, which DFT holds as they are. r²SCAN+rVV10 in our DFT code (PAW, 480 eV, dipole correction) relaxed up to 6 Å on each side of the interface, and the same atoms of each slab alone, for up to three pairs of endings. The values are those of the pair whose joined cell has the lowest energy in that DFT, once their unlike far faces are allowed for. The joined cells have the same atoms, and what one far face costs more than another is taken from single points of the same method, on slabs as wide as one repeat of the ending, which have those far faces, as the potential relaxed them, under the same top. Band edges are those of the unstrained bulk crystals in HSE06, plus any spin–orbit shift, lined up by the atoms' potentials in each slab's middle, and followed to the interface along any field there. The spin–orbit shifts of Sr₃GeO are from r²SCAN in VASP.", "check_against_measurements": {"summary": "The valence offsets were compared with published measurements on 103 pairs, whatever face was measured, and the conduction offsets on 40, many of them derived from measured gaps. They were 0.91 and 0.93 eV off (root mean square). Half of the valence offsets were within 0.38 eV, but 19 missed by over 1 eV, and the worst by 3.9 eV. Sorted afterwards, those with a face that is said to be made neutral by a partly filled plane, or with a warning of a field, did no better than predicting no change, and those with a gap of over 6 eV were about 1.2 eV off. The work and the dipole are unchecked. About a fifth of the library was added after this comparison: most of its magnets, ordered alloys and semimetals, every crystal of over 24 atoms, and those with Pr, Nd or a noble gas.", "properties": {"valence offset": {"bar": "missed, with a mean error in a change of 0.92 eV, against a bar of 0.35 and 1.76 for predicting no change", "least_change_taken_as_resolved": "0.95 eV"}, "conduction offset": {"bar": "missed, with a mean error in a change of 0.70 eV, against a bar of 0.35 and 1.42 for predicting no change", "least_change_taken_as_resolved": "0.95 eV"}}}, "known_limit": "Our DFT code often warns that a k-mesh, which is shifted off Γ, lacks the crystal's symmetry. For 107 bulk crystals with that warning, the HSE06 gaps were within 0.1 eV of VASP's. Its effect on the slabs is untested.", "warnings": ["Nothing tests how far the two crystals would react in time, or whether this interface could be grown. Other faces, endings or oxygen contents can give very different values."], "caution": "Some of these results are doubtful; see the notes after them.", "substrate": {"formula": "SiC", "space_group": "F-43m", "lattice_lengths_A": [4.35, 4.35, 4.35], "face": "(100)", "cells_in_the_ending": 2, "outer_planes_before_relaxing": "Si, C₂ at 1.1 Å, Si₂ at 2.2 Å", "on_the_relaxed_bare_face": "each element's outermost atom lies at a depth of 0.0 Å for Si and 1.7 Å for C", "hse06_gap_eV": 2.22, "r2scan_rvv10_gap_without_spin_orbit_coupling_eV": 1.68, "spin_orbit_coupling_included": false, "bare_ionisation_energy_eV": null, "bare_electron_affinity_eV": null}, "film": {"formula": "Sr3GeO", "space_group": "Pnma", "lattice_lengths_A": [7.117, 10.069, 7.128], "face": "(010)", "cells_in_the_ending": 1, "outer_planes_before_relaxing": "Sr₂O, Sr₂Ge₂ at 2.5 Å (the cut goes through a plane of Sr₄O₂, and leaves it partly filled, with Sr₂O)", "on_the_relaxed_bare_face": "each element's outermost atom lies at a depth of 0.0 Å for Sr, 0.1 Å for O and 2.3 Å for Ge", "note": "The lattice lengths are the unstrained crystal's, and the bare levels the strained film's.", "hse06_gap_eV": 0.66, "r2scan_rvv10_gap_without_spin_orbit_coupling_eV": 0.51, "spin_orbit_coupling_included": true, "bare_ionisation_energy_eV": null, "bare_electron_affinity_eV": null}, "fit": "2 cells of Sr₃GeO(010) on 10 of SiC(100), with [101] along [02-1], in 94.6 Å² and 280 atoms; the film is strained by −3.4% and −3.5% in the plane and +2.2% along its normal", "values": {"valence_offset_eV": 1.36, "conduction_offset_eV": -0.21, "work_of_separation_J_per_m2": null, "shortest_distance_across_A": 1.61, "interface_dipole_eV": null, "alignment": "straddling (type I), with the lower conduction edge in Sr₃GeO and the higher valence edge in Sr₃GeO"}, "standard_errors": {}, "definitions": {"valence_offset_eV": "The film's valence edge less the substrate's.", "conduction_offset_eV": "The film's conduction edge less the substrate's.", "work_of_separation_J_per_m2": "The energy to part the interface into two relaxed slabs, with the film still strained.", "shortest_distance_across_A": "The shortest distance between an atom of the substrate and one of the film.", "interface_dipole_eV": "How far joining raises the film's levels against the substrate's, from where a common vacuum level puts them."}, "search": ["SiC(100) is made neutral by a partly filled outer plane, and ends, before relaxing and in 2 cells of its face, in Si, C₂ at 1.1 Å, Si₂ at 2.2 Å", "Sr₃GeO ends, before relaxing and in one cell of its face, in Sr₂O, Sr₂Ge₂ at 2.5 Å (the cut goes through a plane of Sr₄O₂, and leaves it partly filled, with Sr₂O)"], "other_endings": null, "bonding": "shortest distance across 1.61 Å (O–Si, the film's atom first); contacts within 1.17 times their covalent radii and 0.7 Å of both atoms' shortest: O–Si 2.1 per nm² at 1.61–1.66 Å, Ge–Si 1.1 per nm² at 2.40 Å, Sr–C 8.5 per nm² at 2.54–3.14 Å, Sr–Si 6.3 per nm² at 2.97–3.56 Å", "structure": {"cell_A": [[-3.076, 9.228, 0.0], [-9.228, -3.076, 0.0], [0.0, 0.0, 60.48]], "symbols": "Si C C Si Si C C Si Si C C Si Si C C Si Si C C Si Si C C Si Si C C Si Si C C Si Si C C Si Si C C Si Si C C Si Si C C Si Si C C Si Si C C Si Si C C Si Si C C Si Si C C Si Si C C Si Si C C Si Si C C Si Si C C Si Si C C Si Si C C Si Si C C Si Si C C Si Si C C Si Si C C Si Si C C Si Si C C Si Si C C Si Si C C Si Si C C Si Si C C Si Si C C Si Si C C Si Si C C Si Si C C Si Si C C Si Si C C Si Si C C Si Si C C Si Si C C Si Si C C Si Si C C Si Si C C Si O Sr Sr Sr Sr Ge Ge Sr Sr O O Sr Sr Sr Sr Ge Ge Sr Sr O O Sr Sr Sr Sr Ge Ge Sr Sr O O Sr Sr Sr Sr Ge Ge Sr Sr O O Sr Sr Sr Sr Ge Ge Sr Sr O O Sr Sr Sr Sr Ge Ge Sr Sr O O Sr Sr Sr Sr Ge Ge Sr Sr O O Sr Sr Sr Sr Ge Ge Sr Sr O O Sr Sr Sr Sr Ge Ge Sr Sr O O Sr Sr Sr Sr Ge Ge Sr Sr O", "substrate_atoms": 180, "positions_from_the_learned_potential_A": [[-7.7, 4.62, 6.92], [-7.69, 3.75, 8.56], [-4.61, 2.41, 8.56], [-9.23, 3.08, 9.5], [-6.15, 3.08, 9.5], [-6.07, 4.62, 10.6], [-6.23, 1.54, 10.61], [-7.69, 4.62, 11.67], [-7.69, 1.54, 11.74], [-7.69, 3.09, 12.79], [-4.61, 3.06, 12.79], [-9.23, 3.08, 13.87], [-6.15, 3.08, 13.87], [-6.15, 4.61, 14.96], [-6.15, 1.54, 14.96], [-7.69, 4.61, 16.05], [-7.69, 1.54, 16.05], [-7.69, 3.08, 17.14], [-4.61, 3.08, 17.14], [-9.23, 3.08, 18.22], [-6.15, 3.08, 18.22], [-6.15, 4.61, 19.31], [-6.15, 1.54, 19.31], [-7.69, 4.61, 20.4], [-7.69, 1.54, 20.4], [-7.69, 3.06, 21.46], [-4.62, 3.08, 21.48], [-9.23, 3.03, 22.54], [-6.17, 3.07, 22.55], [-6.2, 4.66, 23.57], [-6.17, 1.5, 23.61], [-7.71, 4.63, 24.68], [-7.65, 1.49, 24.78], [-7.09, 3.11, 25.71], [-5.33, 3.07, 25.72], [-6.19, 3.7, 27.24], [-7.7, -1.53, 6.92], [-7.69, -2.41, 8.56], [-7.69, 5.49, 8.56], [-9.23, -3.07, 9.5], [-9.23, 6.15, 9.5], [-6.07, -1.54, 10.6], [-9.31, 4.62, 10.61], [-7.69, -1.54, 11.67], [-10.77, 4.62, 11.74], [-10.77, 6.17, 12.79], [-7.69, 6.14, 12.79], [-12.3, 6.15, 13.87], [-9.23, 6.15, 13.87], [-6.15, -1.54, 14.96], [-9.23, 4.61, 14.96], [-7.69, -1.54, 16.05], [-10.77, 4.61, 16.05], [-10.77, 6.15, 17.14], [-7.69, 6.15, 17.14], [-3.08, 9.23, 18.22], [-9.23, 6.15, 18.22], [-6.15, -1.54, 19.31], [-9.23, 4.61, 19.31], [-7.69, -1.54, 20.4], [-10.77, 4.61, 20.4], [-10.76, 6.15, 21.48], [-7.7, 6.16, 21.46], [-12.29, 6.15, 22.59], [-9.22, 6.16, 22.56], [-6.14, -1.47, 23.6], [-9.21, 4.54, 23.58], [-7.59, -1.5, 24.8], [-10.66, 4.58, 24.75], [-10.07, 6.15, 25.73], [-8.27, 6.16, 25.66], [-9.04, 5.97, 27.33], [-1.55, 4.62, 6.92], [-1.54, 3.75, 8.56], [-7.69, -0.66, 8.56], [-3.08, 3.08, 9.5], [-9.23, 0.0, 9.5], [-9.15, 1.54, 10.6], [-9.31, -1.54, 10.61], [-10.77, 1.54, 11.67], [-1.54, 1.54, 11.74], [-1.54, 3.09, 12.79], [-7.69, -0.01, 12.79], [-3.08, 3.08, 13.87], [-9.23, 0.0, 13.87], [-9.23, 1.54, 14.96], [-9.23, -1.54, 14.96], [-1.54, 4.61, 16.05], [-1.54, 1.54, 16.05], [-1.54, 3.08, 17.14], [-7.69, -0.0, 17.14], [-3.08, 3.08, 18.22], [-9.23, -0.0, 18.22], [-9.23, 1.54, 19.31], [-9.23, -1.54, 19.31], [-10.77, 1.54, 20.4], [-1.54, 1.54, 20.4], [-1.53, 3.07, 21.5], [-7.7, 0.0, 21.46], [-3.08, 3.07, 22.59], [-9.21, -0.01, 22.61], [-9.22, 1.54, 23.7], [-9.17, -1.57, 23.7], [-1.57, 4.57, 24.8], [-1.49, 1.52, 24.81], [-1.54, 3.04, 25.87], [-7.76, 0.0, 25.88], [-9.27, -0.03, 26.91], [-4.62, 7.7, 6.92], [-4.61, 6.82, 8.56], [-10.77, 2.41, 8.56], [-6.15, 6.16, 9.5], [-3.08, 6.15, 9.5], [-2.99, 7.69, 10.6], [-3.16, 4.62, 10.61], [-4.61, 7.69, 11.67], [-4.61, 4.62, 11.74], [-4.61, 6.17, 12.79], [-10.77, 3.06, 12.79], [-6.15, 6.15, 13.87], [-3.08, 6.15, 13.87], [-3.08, 7.69, 14.96], [-3.08, 4.61, 14.96], [-4.61, 7.69, 16.05], [-4.61, 4.61, 16.05], [-4.61, 6.15, 17.14], [-10.77, 3.08, 17.14], [-6.15, 6.15, 18.22], [-3.08, 6.15, 18.22], [-3.08, 7.69, 19.31], [-3.08, 4.61, 19.31], [-4.61, 7.69, 20.4], [-4.61, 4.61, 20.4], [-4.6, 6.16, 21.48], [-10.78, 3.06, 21.48], [-6.16, 6.19, 22.54], [-3.08, 6.14, 22.6], [-3.04, 7.71, 23.69], [-3.12, 4.57, 23.69], [-4.62, 7.71, 24.76], [-4.74, 4.62, 24.71], [-4.73, 6.12, 25.75], [-10.79, 3.06, 25.79], [-3.17, 6.12, 26.53], [-4.62, 1.55, 6.92], [-4.61, 0.67, 8.56], [-4.61, 8.57, 8.56], [-6.15, 0.0, 9.5], [-3.08, 0.0, 9.5], [-2.99, 1.54, 10.6], [-6.23, 7.69, 10.61], [-4.61, 1.54, 11.67], [-4.61, -1.54, 11.74], [-4.61, 0.02, 12.79], [-1.54, -0.01, 12.79], [-6.15, 0.0, 13.87], [-3.08, 0.0, 13.87], [-3.08, 1.54, 14.96], [-6.15, 7.69, 14.96], [-4.61, 1.54, 16.05], [-7.69, 7.69, 16.05], [-4.61, 0.0, 17.14], [-1.54, 0.0, 17.14], [-6.15, -0.0, 18.22], [-3.08, -0.0, 18.22], [-3.08, 1.54, 19.31], [-6.15, 7.69, 19.31], [-4.61, 1.54, 20.4], [-7.69, 7.69, 20.4], [-4.6, 0.0, 21.46], [-1.54, 0.0, 21.5], [-6.15, 0.01, 22.51], [-3.08, 0.02, 22.6], [-3.08, 1.57, 23.7], [-6.16, 7.69, 23.66], [-4.68, 1.51, 24.78], [-4.65, -1.46, 24.75], [-4.44, 0.02, 25.84], [-1.41, -0.04, 25.86], [-2.91, 0.49, 26.79], [-6.15, -0.96, 53.56], [-6.88, 1.07, 53.3], [-4.01, -0.8, 53.38], [-7.67, 3.93, 51.14], [-6.68, -1.79, 51.43], [-4.7, 1.55, 51.15], [-9.16, 0.38, 51.1], [-3.97, -0.73, 48.94], [-6.83, 1.17, 48.96], [-1.7, 0.37, 48.63], [-6.35, -1.23, 48.53], [-8.74, -1.65, 48.27], [-8.97, 5.63, 48.27], [-8.02, 3.08, 46.02], [-6.17, -0.87, 46.02], [-11.05, 5.04, 46.02], [-6.47, 6.51, 46.02], [-8.91, 5.64, 43.76], [-8.74, -1.71, 43.75], [-6.35, -1.2, 43.45], [-1.73, 0.34, 43.45], [-6.87, 1.19, 43.14], [-3.96, -0.68, 43.15], [-7.75, 3.76, 40.88], [-6.53, -1.52, 40.87], [-4.72, 1.79, 40.88], [-9.31, 0.32, 40.88], [-3.96, -0.68, 38.61], [-6.86, 1.2, 38.61], [-1.73, 0.34, 38.3], [-6.35, -1.2, 38.3], [-8.74, -1.71, 38.0], [-8.91, 5.64, 37.99], [-8.02, 3.08, 35.73], [-6.17, -0.87, 35.73], [-11.05, 5.04, 35.73], [-6.47, 6.51, 35.73], [-8.88, 5.59, 33.44], [-8.73, -1.85, 33.4], [-6.38, -1.2, 33.19], [-1.76, 0.41, 33.17], [-6.85, 1.2, 32.97], [-3.97, -0.66, 33.04], [-7.42, 3.88, 30.39], [-6.26, -1.7, 30.51], [-4.84, 2.03, 30.94], [-9.28, 0.01, 29.34], [-6.29, 6.9, 27.77], [-6.04, 0.57, 27.81], [-5.82, -1.82, 28.18], [-3.07, 5.19, 53.56], [-3.81, 7.22, 53.3], [-10.16, 2.28, 53.38], [-1.52, 0.85, 51.14], [-3.6, 4.36, 51.43], [-10.85, 4.62, 51.15], [-6.09, 6.54, 51.1], [-10.12, 2.35, 48.94], [-3.76, 7.32, 48.96], [-7.85, 3.44, 48.63], [-3.28, 4.92, 48.53], [-5.66, 4.5, 48.27], [-2.82, 2.55, 48.27], [-1.87, 0.0, 46.02], [-3.09, 5.28, 46.02], [-4.89, 1.97, 46.02], [-9.54, 0.36, 46.02], [-2.76, 2.57, 43.76], [-5.66, 4.44, 43.75], [-3.27, 4.96, 43.45], [-7.89, 3.42, 43.45], [-3.79, 7.35, 43.14], [-10.11, 2.4, 43.15], [-1.6, 0.68, 40.88], [-3.45, 4.63, 40.87], [-10.88, 4.87, 40.88], [-6.23, 6.48, 40.88], [-10.11, 2.4, 38.61], [-3.79, 7.35, 38.61], [-7.88, 3.42, 38.3], [-3.27, 4.96, 38.3], [-5.66, 4.44, 38.0], [-2.76, 2.57, 37.99], [-1.87, 0.0, 35.73], [-3.09, 5.28, 35.73], [-4.89, 1.97, 35.73], [-9.54, 0.36, 35.73], [-2.85, 2.6, 33.44], [-5.63, 4.48, 33.35], [-3.2, 5.0, 33.26], [-7.9, 3.36, 33.19], [-3.8, 7.36, 32.81], [-10.11, 2.37, 32.67], [-2.22, 0.69, 30.29], [-3.61, 4.93, 30.02], [-10.75, 4.77, 30.85], [-6.21, 6.59, 30.92], [-9.77, 2.99, 28.13], [-11.95, 6.05, 27.91], [-3.14, 6.41, 28.12]], "relaxed_positions_A": [[-7.7, 4.62, 6.92], [-7.69, 3.75, 8.56], [-4.61, 2.41, 8.56], [-9.23, 3.08, 9.5], [-6.15, 3.08, 9.5], [-6.07, 4.62, 10.6], [-6.23, 1.54, 10.61], [-7.69, 4.62, 11.67], [-7.69, 1.54, 11.74], [-7.69, 3.09, 12.79], [-4.61, 3.06, 12.79], [-9.23, 3.08, 13.87], [-6.15, 3.08, 13.87], [-6.15, 4.61, 14.96], [-6.15, 1.54, 14.96], [-7.69, 4.61, 16.05], [-7.69, 1.54, 16.05], [-7.69, 3.08, 17.14], [-4.61, 3.08, 17.14], [-9.23, 3.08, 18.22], [-6.15, 3.08, 18.22], [-6.15, 4.61, 19.31], [-6.15, 1.54, 19.31], [-7.69, 4.61, 20.4], [-7.69, 1.54, 20.4], [-7.7, 3.06, 21.47], [-4.62, 3.07, 21.49], [-9.23, 3.03, 22.55], [-6.17, 3.07, 22.56], [-6.2, 4.66, 23.58], [-6.17, 1.49, 23.62], [-7.7, 4.63, 24.71], [-7.65, 1.5, 24.8], [-7.02, 3.11, 25.73], [-5.35, 3.08, 25.71], [-6.1, 3.81, 27.24], [-7.7, -1.53, 6.92], [-7.69, -2.41, 8.56], [-7.69, 5.49, 8.56], [-9.23, -3.07, 9.5], [-9.23, 6.15, 9.5], [-6.07, -1.54, 10.6], [-9.31, 4.62, 10.61], [-7.69, -1.54, 11.67], [-10.77, 4.62, 11.74], [-10.77, 6.17, 12.79], [-7.69, 6.14, 12.79], [-12.3, 6.15, 13.87], [-9.23, 6.15, 13.87], [-6.15, -1.54, 14.96], [-9.23, 4.61, 14.96], [-7.69, -1.54, 16.05], [-10.77, 4.61, 16.05], [-10.77, 6.15, 17.14], [-7.69, 6.15, 17.14], [-3.08, 9.23, 18.22], [-9.23, 6.15, 18.22], [-6.15, -1.54, 19.31], [-9.23, 4.61, 19.31], [-7.69, -1.54, 20.4], [-10.77, 4.61, 20.4], [-10.76, 6.15, 21.49], [-7.7, 6.16, 21.47], [-12.29, 6.14, 22.59], [-9.22, 6.16, 22.58], [-6.14, -1.46, 23.63], [-9.21, 4.54, 23.61], [-7.6, -1.5, 24.82], [-10.66, 4.58, 24.76], [-10.02, 6.15, 25.74], [-8.32, 6.16, 25.67], [-9.02, 6.03, 27.39], [-1.55, 4.62, 6.92], [-1.54, 3.75, 8.56], [-7.69, -0.66, 8.56], [-3.08, 3.08, 9.5], [-9.23, 0.0, 9.5], [-9.15, 1.54, 10.6], [-9.31, -1.54, 10.61], [-10.77, 1.54, 11.67], [-1.54, 1.54, 11.74], [-1.54, 3.09, 12.79], [-7.69, -0.01, 12.79], [-3.08, 3.08, 13.87], [-9.23, 0.0, 13.87], [-9.23, 1.54, 14.96], [-9.23, -1.54, 14.96], [-1.54, 4.61, 16.05], [-1.54, 1.54, 16.05], [-1.54, 3.08, 17.14], [-7.69, 0.0, 17.14], [-3.08, 3.08, 18.22], [-9.23, 0.0, 18.22], [-9.23, 1.54, 19.31], [-9.23, -1.54, 19.31], [-10.77, 1.54, 20.4], [-1.54, 1.54, 20.4], [-1.53, 3.07, 21.51], [-7.7, -0.0, 21.47], [-3.08, 3.06, 22.58], [-9.21, -0.02, 22.62], [-9.23, 1.54, 23.72], [-9.17, -1.58, 23.71], [-1.57, 4.55, 24.81], [-1.48, 1.5, 24.79], [-1.58, 2.99, 25.91], [-7.81, 0.01, 25.92], [-9.31, -0.03, 26.96], [-4.62, 7.7, 6.92], [-4.61, 6.82, 8.56], [-10.77, 2.41, 8.56], [-6.15, 6.16, 9.5], [-3.08, 6.15, 9.5], [-2.99, 7.69, 10.6], [-3.16, 4.62, 10.61], [-4.61, 7.69, 11.67], [-4.61, 4.62, 11.74], [-4.61, 6.17, 12.79], [-10.77, 3.06, 12.79], [-6.15, 6.15, 13.87], [-3.08, 6.15, 13.87], [-3.08, 7.69, 14.96], [-3.08, 4.61, 14.96], [-4.61, 7.69, 16.05], [-4.61, 4.61, 16.05], [-4.61, 6.15, 17.14], [-10.77, 3.08, 17.14], [-6.15, 6.15, 18.22], [-3.08, 6.15, 18.22], [-3.08, 7.69, 19.31], [-3.08, 4.61, 19.31], [-4.61, 7.69, 20.4], [-4.61, 4.61, 20.4], [-4.6, 6.16, 21.49], [-10.78, 3.06, 21.49], [-6.16, 6.19, 22.54], [-3.07, 6.14, 22.61], [-3.04, 7.7, 23.71], [-3.12, 4.56, 23.69], [-4.62, 7.7, 24.78], [-4.73, 4.61, 24.7], [-4.74, 6.08, 25.8], [-10.8, 3.04, 25.82], [-3.17, 6.13, 26.57], [-4.62, 1.55, 6.92], [-4.61, 0.67, 8.56], [-4.61, 8.57, 8.56], [-6.15, 0.0, 9.5], [-3.08, 0.0, 9.5], [-2.99, 1.54, 10.6], [-6.23, 7.69, 10.61], [-4.61, 1.54, 11.67], [-4.61, -1.54, 11.74], [-4.61, 0.02, 12.79], [-1.54, -0.01, 12.79], [-6.15, 0.0, 13.87], [-3.08, 0.0, 13.87], [-3.08, 1.54, 14.96], [-6.15, 7.69, 14.96], [-4.61, 1.54, 16.05], [-7.69, 7.69, 16.05], [-4.61, 0.0, 17.14], [-1.54, 0.0, 17.14], [-6.15, 0.0, 18.22], [-3.08, 0.0, 18.22], [-3.08, 1.54, 19.31], [-6.15, 7.69, 19.31], [-4.61, 1.54, 20.4], [-7.69, 7.69, 20.4], [-4.6, 0.0, 21.47], [-1.54, 0.0, 21.51], [-6.16, 0.01, 22.52], [-3.09, 0.01, 22.6], [-3.08, 1.56, 23.7], [-6.17, 7.68, 23.68], [-4.68, 1.52, 24.78], [-4.65, -1.45, 24.78], [-4.4, 0.06, 25.88], [-1.42, -0.04, 25.88], [-2.88, 0.63, 26.81], [-6.13, -0.91, 53.52], [-6.87, 1.12, 53.26], [-3.99, -0.74, 53.33], [-7.66, 3.99, 51.09], [-6.66, -1.73, 51.39], [-4.68, 1.6, 51.11], [-9.15, 0.44, 51.06], [-3.95, -0.67, 48.9], [-6.82, 1.23, 48.92], [-1.69, 0.43, 48.58], [-6.34, -1.17, 48.49], [-8.72, -1.59, 48.22], [-8.96, 5.68, 48.23], [-8.0, 3.14, 45.98], [-6.15, -0.82, 45.98], [-11.03, 5.1, 45.98], [-6.45, 6.57, 45.98], [-8.89, 5.7, 43.71], [-8.72, -1.65, 43.71], [-6.33, -1.14, 43.41], [-1.72, 0.4, 43.41], [-6.85, 1.25, 43.1], [-3.94, -0.62, 43.1], [-7.73, 3.82, 40.83], [-6.51, -1.46, 40.83], [-4.71, 1.85, 40.84], [-9.29, 0.38, 40.84], [-3.94, -0.62, 38.56], [-6.85, 1.25, 38.57], [-1.72, 0.4, 38.26], [-6.33, -1.14, 38.26], [-8.72, -1.65, 37.96], [-8.89, 5.7, 37.95], [-8.0, 3.14, 35.69], [-6.15, -0.82, 35.69], [-11.03, 5.1, 35.69], [-6.45, 6.57, 35.69], [-8.77, 5.7, 33.41], [-8.68, -1.86, 33.38], [-6.37, -1.12, 33.15], [-1.75, 0.48, 33.11], [-6.93, 1.24, 32.92], [-3.98, -0.5, 33.01], [-7.43, 3.99, 30.35], [-6.26, -1.54, 30.49], [-4.86, 2.06, 30.9], [-9.18, 0.11, 29.36], [-6.3, 7.07, 27.76], [-6.08, 0.65, 27.79], [-5.76, -1.75, 28.19], [-3.06, 5.25, 53.52], [-3.79, 7.28, 53.26], [-10.14, 2.33, 53.33], [-1.5, 0.91, 51.09], [-3.59, 4.42, 51.39], [-10.84, 4.68, 51.11], [-6.07, 6.59, 51.06], [-10.1, 2.41, 48.9], [-3.74, 7.38, 48.92], [-7.84, 3.5, 48.58], [-3.26, 4.98, 48.49], [-5.64, 4.56, 48.22], [-2.8, 2.61, 48.23], [-1.85, 0.06, 45.98], [-3.07, 5.34, 45.98], [-4.88, 2.03, 45.98], [-9.53, 0.42, 45.98], [-2.74, 2.62, 43.71], [-5.65, 4.5, 43.71], [-3.25, 5.01, 43.41], [-7.87, 3.48, 43.41], [-3.77, 7.4, 43.1], [-10.09, 2.46, 43.1], [-1.58, 0.74, 40.83], [-3.43, 4.69, 40.83], [-10.86, 4.93, 40.84], [-6.21, 6.53, 40.84], [-10.09, 2.46, 38.56], [-3.77, 7.41, 38.57], [-7.87, 3.48, 38.26], [-3.26, 5.01, 38.26], [-5.65, 4.5, 37.96], [-2.74, 2.62, 37.95], [-1.85, 0.06, 35.69], [-3.07, 5.34, 35.69], [-4.88, 2.03, 35.69], [-9.53, 0.42, 35.69], [-2.75, 2.68, 33.44], [-5.59, 4.46, 33.33], [-3.2, 5.06, 33.22], [-7.89, 3.43, 33.13], [-3.86, 7.4, 32.81], [-10.13, 2.51, 32.69], [-2.14, 0.8, 30.29], [-3.64, 4.96, 29.97], [-10.77, 4.92, 30.87], [-6.22, 6.66, 30.93], [-9.71, 3.06, 28.11], [-11.94, 6.01, 27.91], [-3.12, 6.49, 28.14]], "largest_force_eV_per_A": 0.071}, "notes_on_the_results": {"warnings": ["SiC's bare levels, and so the dipole, are those of its partly filled plane, and may be far from a real surface's. So may the line-up, where the crystals hardly bond.", "Alone, the slab of Sr₃GeO has states deep in its gap, as a face that isn't fully reconstructed does. Its bare levels, the dipole and the work may therefore be far from a real surface's, and so may the line-up where the crystals hardly bond.", "The joined cell has next to no gap in r²SCAN, so the offsets depend on how the states there are filled.", "The joined cell has rearranged, moving an atom of Sr in Sr₃GeO by 2.0 Å, and another search could end elsewhere.", "Alone, the slab of Sr₃GeO has rearranged, moving an atom of Sr by 2.7 Å. Its bare levels are that slab's, and the work is measured against it.", "The comparison with measurements ranked the pairs of endings by their works of separation less the learned potential's costs of cutting their faces, and wasn't repeated with this ranking."], "why_null": "Values of bare_ionisation_energy_eV, bare_electron_affinity_eV, interface_dipole_eV, other_endings and work_of_separation_J_per_m2 that aren't known to be sound are left out."}, "run_times": ["structure search with the learned potential PET-MAD and D3 (280 atoms): 1,334 s on 16 vCPUs (AMD EPYC).", "r²SCAN+rVV10 potentials and edges of a bulk crystal in our DFT code, 2 runs (2 to 20 atoms): 6 to 9 s each on 16 vCPUs (AMD EPYC, Intel Xeon).", "HSE06 band edges of a bulk crystal in our DFT code (2 atoms): 8 s on 16 vCPUs (Intel Xeon).", "HSE06 band edges of a bulk crystal in our DFT code (20 atoms): 9 s on 60 vCPUs (AMD EPYC).", "r²SCAN+rVV10 relaxation of a slab in our DFT code, 5 runs (100 to 280 atoms): 172 to 3,427 s each on 16 vCPUs (Intel Xeon).", "r²SCAN+rVV10 single point of a slab in our DFT code, 5 runs (100 to 280 atoms): 39 to 427 s each on 16 vCPUs (AMD EPYC, Intel Xeon).", "r²SCAN+rVV10 single points of two or three slabs that differ in their far faces, for the ranking, in our DFT code (36 to 40 atoms): 135 s on 16 vCPUs (Intel Xeon).", "HSE06 band edges of SiC, at listed points and over the zone, in our DFT code (2 atoms): 7 s on 16 vCPUs (Intel Xeon).", "HSE06 band edges of Sr₃GeO, at listed points and over the zone, in our DFT code (20 atoms): 22 s on 16 vCPUs (AMD EPYC)."]}